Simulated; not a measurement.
{"property": "energy of slip along a plane", "host": "Zr", "host_structure": "hcp", "slip": "slip by 1/3[1 -1 0 0] on (0 0 0 1)", "condition": "−2% of biaxial strain", "series": ["The slip by 1/3[1 -1 0 0] on (0 0 0 1) in hcp Zr, by biaxial strain"], "definition": "It's the generalised stacking-fault energy: the excess over the perfect crystal, for each unit of area, as the crystal above a plane slips on that below. Its highest value is the unstable fault energy, and isn't a dislocation's Peierls barrier. On the straight path the atoms and the cell relax only along the normal. No atom relaxes along the vector, and the plane keeps its smallest cell, so a lower route may exist. The strain lies in the fault's plane, and the crystal is free along the normal.", "method": "r²SCAN, with plane waves and PAW, in a leaning periodic cell of 8 atoms with no vacuum, and one slip plane in its 21 Å. The learned potential PET-MAD mapped 77 shifts, up to 0.7 Å to either side of the straight path, in the unstrained neutral crystal. It found no route over 4% lower, and r²SCAN's top fell by under 2% when it was shaken and freed sideways. The plane waves faded out smoothly about a cutoff of 300 eV, with Gaussian smearing of 0.2 eV, and energies are taken to zero width. It was relaxed on 15×15×2 k-points, and its energy is on 27×27×4. The DFT code's search for lower electronic states ran on each final structure, and included magnetic ones. PBEsol, RPBE and LDA repeated the highest points and the end as single points on r²SCAN's structures, at 300, 300 and 300 eV. The structures were scaled by 0.986 for PBEsol, 1.007 for RPBE and 0.976 for LDA, which brings the pure host to that functional's own volume. There is no spin–orbit coupling, and no vibration or temperature. Neighbours are listed out to 3.89 Å, or to 1.22 times the nearest one's distance if that is more.", "known_errors": "The energy of slip hasn't been checked against measurements. Cells half as long again moved six curves' tops by 0.3% on average. A search on a wider grid, with about four times the points, found no lower unbroken path for any of 20 curves drawn at random. The effect of strain or of carriers hasn't been checked against measurements.", "geometry_r2SCAN": {"vector_in_the_printed_cells_ang": [0.0, 1.836, 0.0], "its_length_ang": 1.836, "gap_between_the_atomic_planes_ang": 2.619}, "straight_path": {"highest_energy_mJ_per_m2": {"r2SCAN": 329, "PBEsol": 217, "RPBE": 262, "LDA": 180}, "agreement": "The methods agree on the sign. They span 149, or 60% of their mean size.", "its_share_of_the_vector": 0.7, "steepest_slope_r2SCAN_GPa": 3.62, "curve_r2SCAN": {"share_of_the_vector": [0.1, 0.2, 0.3, 0.4, 0.5, 0.6, 0.7, 0.8, 0.9, 1.0], "energy_mJ_per_m2": [16.4, 60.7, 121, 185, 248, 303, 329, 313, 281, 268], "restoring_stress_GPa": [1.64, 2.76, 3.24, 3.25, 2.9, 1.87, 0.07, -1.44, -1.28, 0.0], "expansion_along_the_normal_ang": [0.0, 0.0, 0.01, 0.02, 0.04, 0.05, 0.05, 0.04, 0.04, 0.04], "shortest_distance_across_the_plane_ang": ["Zr–Zr 3.15", "Zr–Zr 3.13", "Zr–Zr 3.11", "Zr–Zr 3.11", "Zr–Zr 3.12", "Zr–Zr 3.13", "Zr–Zr 3.14", "Zr–Zr 3.14", "Zr–Zr 3.16", "Zr–Zr 3.20"]}, "at_the_highest_point_r2SCAN": {"on_the_coarser_mesh_mJ_per_m2": 333, "nearest_inequivalent_atoms": [{"element": "Zr", "height_ang": -3.95, "neighbours_ang": "6 Zr at 3.180, 3 Zr at 3.190, 3 Zr at 3.200"}, {"element": "Zr", "height_ang": -1.34, "neighbours_ang": "2 Zr at 3.137, 6 Zr at 3.180, 3 Zr at 3.190, 1 Zr at 3.588"}], "cell_ang": [[3.18, 0.0, 0.0], [1.59, 2.754, 0.0], [0.0, 1.285, 21.0]], "atoms_ang": ["Zr 1.590 0.918 1.282", "Zr 3.180 1.836 3.905", "Zr 1.590 0.918 6.526", "Zr 3.180 1.836 9.135", "Zr 1.590 2.203 11.814", "Zr 3.180 3.121 14.423", "Zr 1.590 2.203 17.045", "Zr 3.180 3.121 19.668"]}}, "energy_at_the_straight_path's_end_mJ_per_m2": {"r2SCAN": 268, "PBEsol": 191, "RPBE": 215, "LDA": 171}, "perfect_crystal_r2SCAN": {"space_group": "P6_3/mmc (194)", "unstrained_cell_to_which_the_indices_refer": {"a_ang": 3.245, "b_ang": 3.245, "c_ang": 5.155, "alpha": 90.0, "beta": 90.0, "gamma": 120.0}, "bulk_modulus_at_fixed_shape_and_sites_GPa": 95, "stress_xx_yy_zz_GPa_tension_positive": [-3.5, -3.5, 0.0], "atoms": [{"element": "Zr", "neighbours_ang": "6 Zr at 3.180, 6 Zr at 3.198"}]}, "run_times": ["r²SCAN relaxation of the perfect crystal, in the DFT code (2 atoms): 15 s on 8 vCPUs (AMD EPYC).", "a search of paths of slip on the learned potential PET-MAD (6 atoms): 16 s on 16 vCPUs (AMD EPYC).", "r²SCAN single points of the perfect crystal, in the DFT code (8 atoms): 100 s on 8 vCPUs (AMD EPYC).", "r²SCAN relaxations and single points along a slip, in the DFT code, 2 runs (8 atoms): 464 to 1,053 s each on 16 vCPUs (AMD EPYC 9755, Intel Xeon 6975P-C).", "PBEsol search for the perfect crystal's volume, in the DFT code (2 atoms): 27 s on 8 vCPUs (Intel Xeon).", "PBEsol single points on r²SCAN's structures, in the DFT code (8 atoms): 100 s on 16 vCPUs (Intel Xeon).", "RPBE search for the perfect crystal's volume, in the DFT code (2 atoms): 25 s on 8 vCPUs (Intel Xeon).", "RPBE single points on r²SCAN's structures, in the DFT code (8 atoms): 107 s on 16 vCPUs (AMD EPYC 9755).", "LDA search for the perfect crystal's volume, in the DFT code (2 atoms): 25 s on 8 vCPUs (Intel Xeon).", "LDA single points on r²SCAN's structures, in the DFT code (8 atoms): 82 s on 16 vCPUs (AMD EPYC 9755)."]}